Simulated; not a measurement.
{"film": "amorphous Ga₂O₃", "defect": "an added N₂ molecule", "series": "N₂ molecules in amorphous Ga₂O₃, from site to site", "method": "Plane-wave PAW DFT in our DFT code, at the one k-point (¼, ¼, ¼) and at the film's own fixed lattice. r²SCAN found the structures, with the middle of a smooth cutoff at 330 eV in the searches and then at 540 eV. HSE06, DD-PBE0 and HISS are single points at those structures, at 510 eV. DD-PBE0 has 1/ε∞ = 0.307 of exact exchange, by the film's calculated ε∞, and HISS is a double range-separated hybrid. An even number of electrons was relaxed without spin, and then tested for a lower magnetic state in r²SCAN, but not in the hybrids. \"HSE06, relaxed\" is no single point, but has each structure converged again in HSE06. At each charge DFT relaxed starting structures about the site. Where a first round of those gave a form of the wanted sort, with an even number of electrons, a learned potential proposed more. The lowest form of that sort was taken, which needn't be the lowest in the cell. Where hops were searched, it then settled, step by step, into any lower minimum that it reaches with its charge kept, either over less than 0.2 eV or, if that minimum is no hop away, by a way no higher than its lowest hop. The film wasn't annealed about it. Only whole, neutral N₂ was searched. The first starts lay within about 3.5 Å of the chosen O, and were followed wherever they relaxed to. No dispersion correction was added, which would lower a molecule's energy in the film. Its turning and rattling are treated as harmonic vibrations, which is crude in a wide void. A hop moves the defect by over 1.5 Å, or changes which anions are bonded to each other. It keeps its charge all the way, and in r²SCAN has a barrier back of at least 0.15 eV. Ways on which the charge leaves for a band weren't aimed at, and don't count. A hop may only cross the void that it's in, and leaving that can take several times as much, so the lowest doesn't show how mobile it is. It starts beside its cell's widest void, so the barriers to leaving that are probably higher than those between narrower places. A hop's barrier is r²SCAN's highest saddle over the start, with no zero-point energy or correction for images. Where it has several, those within 0.1 eV of that one were tested too, and some lower ones, as where its prefactor is large. Its rate adds the waiting time over any of them that lengthens the wait by a quarter or more in some method. An untested one may still be the slowest. A rate is along that one way, and counts no time in any minimum but the start. A hop's end may fall further. A single hop may be undone, so these aren't the activation energies of diffusion. Climbing-image nudged elastic bands (NEBs) ran towards the likeliest neighbouring minima. A saddle was sought at each hump, and any that converged was relaxed down both sides, until saddles, or NEBs with no hump, joined the two ends, or a few rounds had run. The lowest hops found are given, with each sort of end in turn. Rates are from harmonic transition-state theory with quantum modes and no thermal expansion, times Skodje and Truhlar's tunnelling factor for a parabolic barrier. A prefactor is one saddle's rate divided by exp(−barrier/kT), so it includes the zero-point energy, which the barrier leaves out. Every method's rate has r²SCAN's prefactor, in which any other mode within 15 cm⁻¹ of zero counts as 15. The modes are the whole cell's, at the lower cutoff. Structures and charges are r²SCAN's. A way that was still unjoined after a few rounds of NEBs was dropped, unless those put it under every joined hop, in which case more were run. In, Ga and Zn count as bonded to O, F or N within 2.65, 2.35 and 2.5 Å, and to Cl within 0.35 more. Two anions are bonded within 2.1 Å, or 2.3 with Cl. A metal's count of O leaves out an added O₂. Its bond to O is broken or made if it passes that length by 0.15 Å on both sides.", "film's_making": "The film is modelled by 8 cubic, periodic and stoichiometric cells of 180 atoms, with no surface and no hydrogen of their own. A learned potential cooled each from a melt, at 10 K/ps from 1,900 to 700 K, at no pressure. r²SCAN relaxed the cells to zero pressure, though a cube keeps a shear stress of about 1 GPa, and aged them: it put a vacancy (neutral, and +2) or a proton at each O, or a hydride beside each metal atom, relaxed, undid that and relaxed again, and kept any form that was over 0.04 eV lower with no O–O or metal–metal bond. A wider search can still find lower ones. A sputtered or ALD film isn't made so, and its structure may differ.", "known_errors": "At 14 sites of seven such defects in two compositions, r²SCAN's search was repeated with about twice the starts and paths. Two, of F and Cl in an O's place, found lower starts and hadn't ended. Of the others' 14 lowest barriers, eight stayed within 0.05 eV, and six fell, by 3 to 23%, so a lower hop is often missed. Converged again in cells four times as large, in r²SCAN at the lower cutoff, 13 barriers moved by 0.06 eV (root mean square; 4% of their mean), and one of them by about 20%. Another, which moves 26 atoms, didn't converge there. At the same structures, 94 r²SCAN barriers, none of them O₂'s, differed in VASP by 0.05 eV (root mean square; 4% of their mean), and the oxide ion's by 9%. Against the RPA at the same structures, 131 barriers of F, Cl, N₂ and the oxide ion differed by 8% in r²SCAN, 4% in HSE06, 5% in DD-PBE0 and 14% in HISS (root mean squares, over their mean of 1.3 eV). These defects' prefactors weren't tested, and nor was the harmonic approximation.", "lab_check": "We know of no measured barrier or rate that is surely this defect's, so these values are unchecked.", "cell": {"atoms": "Ga72 O108", "side_Å": 12.95, "film's_density_g/cm³": 5.26}, "site": "cell 1, site 133, an O that was chosen beside its cell's widest void", "charges": [{"charge": "0", "start": {"it_is": "an N₂ molecule", "bonds": ["N–N at 1.093 Å"], "its_anions": [{"atom": "N", "its_metals_(and_how_many_O_each_has)": "none", "Bader_charge_e": -0.02}, {"atom": "N", "its_metals_(and_how_many_O_each_has)": "none", "Bader_charge_e": -0.01}]}, "search": "12 relaxations at neighbouring places, 6 NEBs and 1 saddles, some of which may be the same", "hops": [{"hop": "N₂ moves to another place", "its_move_Å": 5.94, "saddles_on_the_way": 1, "film's_change": {"furthest_move": "N by 5.98 Å", "move_over_0.5_Å": "2 N, 6 O and 1 Ga", "bonds_broken": "2 Ga–O", "bonds_made": "4 Ga–O"}, "saddle": {"its_unstable_mode_moves_most": "N", "bonds": ["N–N at 1.097 Å"], "its_anions": [{"atom": "N", "its_metals_(and_how_many_O_each_has)": "Ga at 2.26 Å (5 O)", "Bader_charge_e": -0.07}, {"atom": "N", "its_metals_(and_how_many_O_each_has)": "none", "Bader_charge_e": 0.01}], "atoms_within_3.5_Å_of_the_moving_N_xyz": "N 0.00 0.00 0.00; N 0.07 0.98 -0.48; Ga 2.00 -0.79 0.69; O -0.95 1.75 1.85; O -0.11 -0.10 -2.72; O 1.83 0.51 2.07; Ga -1.89 2.14 0.21; O 2.07 -1.84 -0.87; O 1.06 -2.12 1.75; O 2.86 0.77 -0.26; Ga -1.86 -0.05 -2.43; O -2.54 1.35 -1.36; Ga 1.28 -1.38 -2.56; O -0.73 -3.38 0.01; O -2.53 -1.59 -1.77; Ga 0.63 1.81 2.91", "imaginary_wavenumber_cm⁻¹": 73}, "end": {"it_is": "an N₂ molecule", "bonds": ["N–N at 1.093 Å"], "its_anions": [{"atom": "N", "its_metals_(and_how_many_O_each_has)": "none", "Bader_charge_e": -0.07}, {"atom": "N", "its_metals_(and_how_many_O_each_has)": "none", "Bader_charge_e": -0.01}]}, "end_over_the_start_eV": {"r²SCAN": 1.93, "HSE06": 2.12, "DD-PBE0": 2.1, "HISS": 2.17, "HSE06, relaxed": 2.11}, "barrier_eV": {"r²SCAN": 3.44, "HSE06": 3.59, "DD-PBE0": 3.52, "HISS": 3.54, "HSE06, relaxed": 3.59}, "barrier's_range_across_methods": {"eV": 0.16, "percent_of_their_mean": 4}, "zero-point_change_eV": 0.07, "rates": {"100 °C": {"prefactor_THz": 0.03, "log10_of_the_rate_per_second": {"r²SCAN": -35.9, "HSE06": -38.1, "DD-PBE0": -37.1, "HISS": -37.4, "HSE06, relaxed": -38.0}, "range_in_decades": 2.1}, "250 °C": {"prefactor_THz": 0.039, "log10_of_the_rate_per_second": {"r²SCAN": -22.5, "HSE06": -24.0, "DD-PBE0": -23.3, "HISS": -23.5, "HSE06, relaxed": -24.0}, "range_in_decades": 1.5}, "400 °C": {"prefactor_THz": 0.044, "log10_of_the_rate_per_second": {"r²SCAN": -15.1, "HSE06": -16.3, "DD-PBE0": -15.7, "HISS": -15.9, "HSE06, relaxed": -16.2}, "range_in_decades": 1.2}}}]}], "note_on_the_runs": "A run of rough relaxations has up to four, with the time of all and the steps of the longest.", "run_times": ["rough r²SCAN relaxations of a search, in our DFT code, 3 runs (182 atoms): 888 to 1,162 s each on 4 vCPUs (AMD EPYC).", "rough r²SCAN bands, with their saddles and descents, in our DFT code, 6 runs (182 atoms): 179 to 3,199 s each on 4 vCPUs (AMD EPYC, AMD EPYC 9755).", "r²SCAN saddle search and single point, in our DFT code (182 atoms): 532 s on 8 vCPUs (AMD EPYC 9755).", "single points in HSE06, DD-PBE0, HISS, with the search for lower states, in our DFT code, 2 runs (182 atoms): 37 to 40 s each on one H100.", "HSE06 saddle search and single point, in our DFT code (182 atoms): 32 s on one H100.", "r²SCAN relaxation and single point, in our DFT code (182 atoms): 348 s on 8 vCPUs (Intel Xeon).", "HSE06 relaxation and single point, in our DFT code (182 atoms): 24 s on one H100.", "the whole cell's rough r²SCAN force constants, by finite differences, in our DFT code, 2 runs (182 atoms): 252 to 268 s each on one H100."]}